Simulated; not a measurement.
{"series": "Reactions of HfCpCl3, by its Hf–Cl, at models of a dielectric's sites", "what_changes": "the site", "about": "These values are gathered from the members' own records, and the series may have further members that aren't given here. A pair of members is compared in the methods that have both. The methods disagree on it if two put it in opposite orders, each by more than any stated margin, and it's otherwise too close to tell if one is within that margin. Signs are counted likewise. A percentage is null where the mean size is within the margin. Agreement between methods doesn't show that they're right.", "quantities": [{"quantity": "the reaction's enthalpy at 298 K, in kJ/mol", "methods_and_checks": ["Single points in def2-TZVPD in PySCF, on ωB97X-D3(BJ) structures (or in a few cases ωB97X-V's) that the learned potential OrbMol-v2 proposed, with harmonic thermal terms. Each is one reaction of free molecules in the gas, which was listed by rule, and the pair may react faster in another way. Against measurements on small molecules, ωB97M-V missed three of our five marks. Its reaction enthalpies are off by 7 kJ/mol on average (8%) in 27 cases with no transition metal, which passed, and by 20 (24%) in 14 with one, which missed. Its 16 rates of abstraction are off threefold on average, which passed. Its 12 other rates are off twentyfold, and their changes between like cases by 106%, which missed. The worst are its only two of transition metals: Ti(NMe2)4 with NH3 is ten million times too slow, for no known reason, and Fe(CO)4 with H2, which changes spin, 20,000 times too fast. Its 20 activation energies are off by 7 kJ/mol (42%), which missed. In that order CCSD(T), which lacks that Ti case, is off by 6%, 16%, elevenfold, eightfold and 21%. Four more cases have no calculated rate. Nearly all the rates are of silanes and germanes, and none is of Mo, W, Ru, Rh or Ir, nor of an exchange between centres, a silylation, an addition to an oxo or a transfer of O. The second reactant is a small molecule that stands for one site of a surface, and its other groups only cap the bonds that would go on into the solid. It's free in the gas, so it lacks the solid's stiffness, crowding and neighbouring sites, and a cap that bends round and binds can set a value or a trend. Each molecule is taken as a monomer, though some dimerise, as many of Al's do. No site's model was checked against a measurement on a surface. So a small difference between two sites may be chance."], "members": [{"member": "a K centre, which is a threefold Si with an unpaired electron (silicon nitride, as Si(NH2)3): HfCpCl3 + Si(NH2)3 → HfCpCl2 + SiCl(NH2)3 (Cp is cyclopentadienyl, C5H5)", "note": "Its own record has doubts.", "ωB97M-V": -22.4, "PW6B95-D3(BJ)": -7.8, "PBE0-D3(BJ)": -8.7, "r²SCAN-D4": -4.2}, {"member": "a carbosilane ring of two Si (a low-k SiOCH, as cyclo[CH2SiH2CH2SiH2]), at its Si–C: HfCpCl3 + cyclo[CH2SiH2CH2SiH2] → Hf(CH2SiH2CH2SiH2Cl)CpCl2 (Cp is cyclopentadienyl, C5H5)", "ωB97M-V": -13.2, "PW6B95-D3(BJ)": -8.5, "PBE0-D3(BJ)": -10.2, "r²SCAN-D4": -5.6}, {"member": "a fluoride (silica, as SiF(OSiH3)3), at its Si–F: HfCpCl3 + SiF(OSiH3)3 → HfCpCl2F + SiCl(OSiH3)3 (Cp is cyclopentadienyl, C5H5)", "ωB97M-V": 33.4, "PW6B95-D3(BJ)": 38.5, "PBE0-D3(BJ)": 34.7, "r²SCAN-D4": 32.4}, {"member": "a geminal silanol (silica, as Si(OH)2(OSiH3)2), at its H–OSi(OH)(OSiH3)2: HfCpCl3 + Si(OH)2(OSiH3)2 → Hf(OSi(OH)(OSiH3)2)CpCl2 + HCl (Cp is cyclopentadienyl, C5H5)", "note": "Its own record has doubts.", "ωB97M-V": -11.6, "PW6B95-D3(BJ)": -12.2, "PBE0-D3(BJ)": -5.6, "r²SCAN-D4": -5.9}, {"member": "a hydride (silica, as SiH(OSiH3)3), at its H–Si(OSiH3)3: HfCpCl3 + SiH(OSiH3)3 → Hf(Si(OSiH3)3)CpCl2 + HCl (Cp is cyclopentadienyl, C5H5)", "note": "Its own record has doubts. ", "ωB97M-V": 191.6, "PW6B95-D3(BJ)": 185.8, "PBE0-D3(BJ)": 181.6, "r²SCAN-D4": 198.3}, {"member": "a hydride (silica, as SiH(OSiH3)3), at its Si–H: HfCpCl3 + SiH(OSiH3)3 → HfHCpCl2 + SiCl(OSiH3)3 (Cp is cyclopentadienyl, C5H5)", "ωB97M-V": 82.9, "PW6B95-D3(BJ)": 90.5, "PBE0-D3(BJ)": 86.3, "r²SCAN-D4": 86.9}, {"member": "a hydride on nitride (silicon nitride, as SiH(NH2)3), at its Si–H: HfCpCl3 + SiH(NH2)3 → HfHCpCl2 + SiCl(NH2)3 (Cp is cyclopentadienyl, C5H5)", "ωB97M-V": 70.7, "PW6B95-D3(BJ)": 76.7, "PBE0-D3(BJ)": 74.4, "r²SCAN-D4": 76.5}, {"member": "a hydroperoxide (silica, as Si(OOH)(OSiH3)3), at its H–OOSi(OSiH3)3: HfCpCl3 + Si(OOH)(OSiH3)3 → Hf(OOSi(OSiH3)3)CpCl2 + HCl (Cp is cyclopentadienyl, C5H5)", "note": "In the product the new group has bent back and binds the metal again (Hf–O 2.21 Å, order 0.33), which lowers its enthalpy and entropy. A surface may not allow that, unless it's by a neighbouring group of the site itself. Its own record has other doubts.", "ωB97M-V": -20.8, "PW6B95-D3(BJ)": -24.5, "PBE0-D3(BJ)": -12.1, "r²SCAN-D4": -18.6}, {"member": "a lone silanol (silica, as Si(OH)(OSiH3)3), at its H–OSi(OSiH3)3: HfCpCl3 + Si(OH)(OSiH3)3 → Hf(OSi(OSiH3)3)CpCl2 + HCl (Cp is cyclopentadienyl, C5H5)", "note": "Its own record has doubts.", "ωB97M-V": -11.8, "PW6B95-D3(BJ)": -12.5, "PBE0-D3(BJ)": -7.0, "r²SCAN-D4": -6.0}, {"member": "a lone silanol (silica, as Si(OH)(OSiH3)3), at its Si–OH: HfCpCl3 + Si(OH)(OSiH3)3 → HfCp(OH)Cl2 + SiCl(OSiH3)3 (Cp is cyclopentadienyl, C5H5)", "ωB97M-V": 38.5, "PW6B95-D3(BJ)": 41.5, "PBE0-D3(BJ)": 40.6, "r²SCAN-D4": 40.0}, {"member": "a lone silanol, in its smallest model (silica, as SiH3OH), at its H–OSiH3: HfCpCl3 + SiH3OH → Hf(OSiH3)CpCl2 + HCl (Cp is cyclopentadienyl, C5H5)", "ωB97M-V": -2.5, "PW6B95-D3(BJ)": -0.2, "PBE0-D3(BJ)": 3.0, "r²SCAN-D4": -0.7}, {"member": "a methoxy group (silica, as Si(OCH3)(OSiH3)3), at its C–OSi(OSiH3)3: HfCpCl3 + Si(OCH3)(OSiH3)3 → Hf(OSi(OSiH3)3)CpCl2 + CH3Cl (Cp is cyclopentadienyl, C5H5)", "ωB97M-V": -33.7, "PW6B95-D3(BJ)": -35.2, "PBE0-D3(BJ)": -31.0, "r²SCAN-D4": -28.8}, {"member": "a methoxy group (silica, as Si(OCH3)(OSiH3)3), at its Si–OCH3: HfCpCl3 + Si(OCH3)(OSiH3)3 → Hf(CH3O)CpCl2 + SiCl(OSiH3)3 (Cp is cyclopentadienyl, C5H5)", "ωB97M-V": 30.3, "PW6B95-D3(BJ)": 30.4, "PBE0-D3(BJ)": 29.1, "r²SCAN-D4": 28.5}, {"member": "a methyl (a low-k SiOCH, as Si(CH3)(OSiH3)3), at its Si–CH3: HfCpCl3 + Si(CH3)(OSiH3)3 → Hf(CH3)CpCl2 + SiCl(OSiH3)3 (Cp is cyclopentadienyl, C5H5)", "ωB97M-V": 100.9, "PW6B95-D3(BJ)": 106.2, "PBE0-D3(BJ)": 103.4, "r²SCAN-D4": 101.9}, {"member": "a pair of neighbouring silanols (silica, as HOSiH2OSiH2OH), at its H–OSiH2OSiH2OH: HfCpCl3 + HOSiH2OSiH2OH → Hf(OSiH2OSiH2OH)CpCl2 + HCl (Cp is cyclopentadienyl, C5H5)", "note": "In the product the new group has bent back and binds the metal again (Hf–O 2.38 Å, order 0.31), which lowers its enthalpy and entropy. A surface may not allow that, unless it's by a neighbouring group of the site itself. Its own record has other doubts.", "ωB97M-V": -25.5, "PW6B95-D3(BJ)": -23.7, "PBE0-D3(BJ)": -14.3, "r²SCAN-D4": -18.6}, {"member": "a phenolic hydroxyl (an oxidised carbon mask, or a resist, as C6H5OH), at its H–OC6H5: HfCpCl3 + C6H5OH → Hf(OC6H5)CpCl2 + HCl (Cp is cyclopentadienyl, C5H5)", "ωB97M-V": 7.9, "PW6B95-D3(BJ)": 10.6, "PBE0-D3(BJ)": 12.8, "r²SCAN-D4": 9.8}, {"member": "a silanol beside a fluoride (silica, as SiF(OH)(OSiH3)2), at its H–OSiF(OSiH3)2: HfCpCl3 + SiF(OH)(OSiH3)2 → Hf(OSiF(OSiH3)2)CpCl2 + HCl (Cp is cyclopentadienyl, C5H5)", "note": "Its own record has doubts.", "ωB97M-V": -10.3, "PW6B95-D3(BJ)": -10.6, "PBE0-D3(BJ)": -4.4, "r²SCAN-D4": -5.5}, {"member": "a silanol beside a methyl (a low-k SiOCH, as Si(OH)(CH3)(OSiH3)2), at its H–OSi(CH3)(OSiH3)2: HfCpCl3 + Si(OH)(CH3)(OSiH3)2 → Hf(OSi(CH3)(OSiH3)2)CpCl2 + HCl (Cp is cyclopentadienyl, C5H5)", "note": "Its own record has doubts.", "ωB97M-V": -14.4, "PW6B95-D3(BJ)": -14.7, "PBE0-D3(BJ)": -8.9, "r²SCAN-D4": -8.8}, {"member": "a silanol on nitride (silicon nitride, as Si(OH)(NH2)3), at its H–OSi(NH2)3: HfCpCl3 + Si(OH)(NH2)3 → Hf(OSi(NH2)3)CpCl2 + HCl (Cp is cyclopentadienyl, C5H5)", "note": "In the product the new group has bent back and binds the metal again (Hf–N 2.40 Å, order 0.39), which lowers its enthalpy and entropy. A surface may not allow that, unless it's by a neighbouring group of the site itself. Its own record has other doubts.", "ωB97M-V": -21.4, "PW6B95-D3(BJ)": -21.5, "PBE0-D3(BJ)": -15.1, "r²SCAN-D4": -15.0}, {"member": "a silanone, which is an Si=O (silica, as Si(O)(OSiH3)2), at its Si–O: HfCpCl3 + Si(O)(OSiH3)2 → Hf(OSiCl(OSiH3)2)CpCl2 (Cp is cyclopentadienyl, C5H5)", "ωB97M-V": -295.5, "PW6B95-D3(BJ)": -292.4, "PBE0-D3(BJ)": -294.9, "r²SCAN-D4": -288.8}, {"member": "a silazane ring of two Si (silicon nitride, as cyclo[NHSiH2NHSiH2]), at its H–cyclo[NSiH2NHSiH2]: HfCpCl3 + cyclo[NHSiH2NHSiH2] → Hf(cyclo[NSiH2NHSiH2])CpCl2 + HCl (Cp is cyclopentadienyl, C5H5)", "note": "Its own record has doubts.", "ωB97M-V": 54.9, "PW6B95-D3(BJ)": 55.6, "PBE0-D3(BJ)": 56.0, "r²SCAN-D4": 58.3}, {"member": "a silazane ring of two Si (silicon nitride, as cyclo[NHSiH2NHSiH2]), at its Si–N: HfCpCl3 + cyclo[NHSiH2NHSiH2] → Hf(NHSiH2NHSiH2Cl)CpCl2 (Cp is cyclopentadienyl, C5H5)", "note": "In the product the new group has bent back and binds the metal again (Hf–N 2.46 Å, order 0.32), which lowers its enthalpy and entropy. A surface may not allow that, unless it's by a neighbouring group of the site itself. Its own record has other doubts.", "ωB97M-V": -83.1, "PW6B95-D3(BJ)": -79.3, "PBE0-D3(BJ)": -82.6, "r²SCAN-D4": -77.1}, {"member": "a siloxane ring of four Si (silica, as cyclo[OSiH2OSiH2OSiH2OSiH2]), at its Si–O: HfCpCl3 + cyclo[OSiH2OSiH2OSiH2OSiH2] → Hf(OSiH2OSiH2OSiH2OSiH2Cl)CpCl2 (Cp is cyclopentadienyl, C5H5)", "note": "Its own record has doubts.", "ωB97M-V": -2.7, "PW6B95-D3(BJ)": -6.2, "PBE0-D3(BJ)": -1.2, "r²SCAN-D4": 4.6}, {"member": "a siloxane ring of three Si (silica, as cyclo[OSiH2OSiH2OSiH2]), at its Si–O: HfCpCl3 + cyclo[OSiH2OSiH2OSiH2] → Hf(OSiH2OSiH2OSiH2Cl)CpCl2 (Cp is cyclopentadienyl, C5H5)", "ωB97M-V": -20.9, "PW6B95-D3(BJ)": -22.4, "PBE0-D3(BJ)": -19.8, "r²SCAN-D4": -16.3}, {"member": "a siloxane ring of two Si (silica, as cyclo[OSiH2OSiH2]), at its Si–O: HfCpCl3 + cyclo[OSiH2OSiH2] → Hf(OSiH2OSiH2Cl)CpCl2 (Cp is cyclopentadienyl, C5H5)", "note": "Its own record has doubts.", "ωB97M-V": -129.9, "PW6B95-D3(BJ)": -126.2, "PBE0-D3(BJ)": -128.3, "r²SCAN-D4": -128.0}, {"member": "a twofold Si, which is a silylene (silica, as SiH3OSiOSiH3): HfCpCl3 + SiH3OSiOSiH3 → Hf(SiCl(OSiH3)2)CpCl2 (Cp is cyclopentadienyl, C5H5)", "note": "Its own record has doubts.", "ωB97M-V": -57.2, "PW6B95-D3(BJ)": -64.8, "PBE0-D3(BJ)": -80.0, "r²SCAN-D4": -74.8}, {"member": "an E′ centre, which is a threefold Si with an unpaired electron (silica, as Si(OSiH3)3): HfCpCl3 + Si(OSiH3)3 → HfCpCl2 + SiCl(OSiH3)3 (Cp is cyclopentadienyl, C5H5)", "note": "Its own record has doubts.", "ωB97M-V": -22.1, "PW6B95-D3(BJ)": -8.1, "PBE0-D3(BJ)": -9.3, "r²SCAN-D4": -3.5}, {"member": "an amino group (silicon nitride, as Si(NH2)4), at its H–NHSi(NH2)3: HfCpCl3 + Si(NH2)4 → Hf(NHSi(NH2)3)CpCl2 + HCl (Cp is cyclopentadienyl, C5H5)", "note": "The pair has a bound form at -131 kJ/mol in ωB97M-V, far under both the free reactants and the products. Unless only a cap holds that, the molecule may stay on the site instead, or react in another way. In the product the new group has bent back and binds the metal again (Hf–N 2.37 Å, order 0.41), which lowers its enthalpy and entropy. A surface may not allow that, unless it's by a neighbouring group of the site itself.", "ωB97M-V": 20.5, "PW6B95-D3(BJ)": 19.0, "PBE0-D3(BJ)": 23.6, "r²SCAN-D4": 28.6}, {"member": "an amino group (silicon nitride, as Si(NH2)4), at its Si–NH2: HfCpCl3 + Si(NH2)4 → Hf(NH2)CpCl2 + SiCl(NH2)3 (Cp is cyclopentadienyl, C5H5)", "note": "The pair has a bound form at -131 kJ/mol in ωB97M-V, far under both the free reactants and the products. Unless only a cap holds that, the molecule may stay on the site instead, or react in another way. Its own record has other doubts.", "ωB97M-V": 42.2, "PW6B95-D3(BJ)": 44.1, "PBE0-D3(BJ)": 42.5, "r²SCAN-D4": 42.1}, {"member": "an amino group on oxide (silicon oxynitride, as Si(NH2)(OSiH3)3), at its H–NHSi(OSiH3)3: HfCpCl3 + Si(NH2)(OSiH3)3 → Hf(NHSi(OSiH3)3)CpCl2 + HCl (Cp is cyclopentadienyl, C5H5)", "note": "In the product the new group has bent back and binds the metal again (Hf–O 2.36 Å, order 0.26), which lowers its enthalpy and entropy. A surface may not allow that, unless it's by a neighbouring group of the site itself.", "ωB97M-V": 42.8, "PW6B95-D3(BJ)": 38.5, "PBE0-D3(BJ)": 49.5, "r²SCAN-D4": 55.1}, {"member": "an amino group on oxide (silicon oxynitride, as Si(NH2)(OSiH3)3), at its Si–NH2: HfCpCl3 + Si(NH2)(OSiH3)3 → Hf(NH2)CpCl2 + SiCl(OSiH3)3 (Cp is cyclopentadienyl, C5H5)", "ωB97M-V": 54.3, "PW6B95-D3(BJ)": 56.6, "PBE0-D3(BJ)": 55.2, "r²SCAN-D4": 53.5}, {"member": "an imide bridge (silicon nitride, as SiH3NHSiH3), at its H–N(SiH3)2: HfCpCl3 + SiH3NHSiH3 → Hf(N(SiH3)2)CpCl2 + HCl (Cp is cyclopentadienyl, C5H5)", "ωB97M-V": 64.8, "PW6B95-D3(BJ)": 62.1, "PBE0-D3(BJ)": 66.2, "r²SCAN-D4": 69.3}, {"member": "boron's hydroxyl (silica, as B(OH)(OSiH3)2), at its H–OB(OSiH3)2: HfCpCl3 + B(OH)(OSiH3)2 → Hf(OB(OSiH3)2)CpCl2 + HCl (Cp is cyclopentadienyl, C5H5)", "ωB97M-V": 9.3, "PW6B95-D3(BJ)": 12.2, "PBE0-D3(BJ)": 15.3, "r²SCAN-D4": 12.6}], "agreement": {"margin": 4.0, "all methods": {"on_each_member's_sign": {"agree": 30, "disagree": 1, "too_close_to_tell": 2}, "on_each_pair's_order": {"agree": 471, "disagree": 9, "too_close_to_tell": 48}}, "PW6B95-D3(BJ) against ωB97M-V": {"on_each_member's_sign": {"agree": 31, "disagree": 0, "too_close_to_tell": 2}, "on_each_pair's_order": {"agree": 482, "disagree": 6, "too_close_to_tell": 40}, "mean_difference": 1.56, "mean_absolute_difference_as_percent_of_the_mean_size": 7.3, "mean_absolute_difference_in_changes_between_members_as_percent_of_their_mean_size": 6.8}, "PBE0-D3(BJ) against ωB97M-V": {"on_each_member's_sign": {"agree": 31, "disagree": 0, "too_close_to_tell": 2}, "on_each_pair's_order": {"agree": 486, "disagree": 1, "too_close_to_tell": 41}, "mean_difference": 2.87, "mean_absolute_difference_as_percent_of_the_mean_size": 9.9, "mean_absolute_difference_in_changes_between_members_as_percent_of_their_mean_size": 7.7}, "r²SCAN-D4 against ωB97M-V": {"on_each_member's_sign": {"agree": 30, "disagree": 0, "too_close_to_tell": 3}, "on_each_pair's_order": {"agree": 480, "disagree": 2, "too_close_to_tell": 46}, "mean_difference": 4.43, "mean_absolute_difference_as_percent_of_the_mean_size": 11.5, "mean_absolute_difference_in_changes_between_members_as_percent_of_their_mean_size": 7.7}}}, {"quantity": "the enthalpy of the fastest path's highest saddle over the free reactants at 298 K, in kJ/mol", "methods_and_checks": ["Single points in def2-TZVPD in PySCF, on ωB97X-D3(BJ) structures (or in a few cases ωB97X-V's) that the learned potential OrbMol-v2 proposed, with harmonic thermal terms. Each is one reaction of free molecules in the gas, which was listed by rule, and the pair may react faster in another way. Against measurements on small molecules, ωB97M-V missed three of our five marks. Its reaction enthalpies are off by 7 kJ/mol on average (8%) in 27 cases with no transition metal, which passed, and by 20 (24%) in 14 with one, which missed. Its 16 rates of abstraction are off threefold on average, which passed. Its 12 other rates are off twentyfold, and their changes between like cases by 106%, which missed. The worst are its only two of transition metals: Ti(NMe2)4 with NH3 is ten million times too slow, for no known reason, and Fe(CO)4 with H2, which changes spin, 20,000 times too fast. Its 20 activation energies are off by 7 kJ/mol (42%), which missed. In that order CCSD(T), which lacks that Ti case, is off by 6%, 16%, elevenfold, eightfold and 21%. Four more cases have no calculated rate. Nearly all the rates are of silanes and germanes, and none is of Mo, W, Ru, Rh or Ir, nor of an exchange between centres, a silylation, an addition to an oxo or a transfer of O. The second reactant is a small molecule that stands for one site of a surface, and its other groups only cap the bonds that would go on into the solid. It's free in the gas, so it lacks the solid's stiffness, crowding and neighbouring sites, and a cap that bends round and binds can set a value or a trend. Each molecule is taken as a monomer, though some dimerise, as many of Al's do. No site's model was checked against a measurement on a surface. So a small difference between two sites may be chance."]}]}